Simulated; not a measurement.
{"reaction": "ScCl3 + Si(CH3)3(N(CH3)2) → Sc(N(CH3)2)Cl2 + SiCl(CH3)3", "what": "Exchange of ligands in the gas: Cl on Sc changes places with N(CH3)2 on the Si of Si(CH3)3(N(CH3)2).", "about": "One reaction of two uncharged molecules in the gas. The first is a precursor for atomic layer or chemical vapour deposition, a fragment of one or the product of its earlier exchanges, and the other a co-reactant, etchant, by-product or radical that it may meet. Such reactions run where doses overlap, and are only analogues of those on a surface. The reaction was listed by rule, so the same pair may react faster in another way, and its molecules may never have been made. Each is taken as a monomer, though some, such as BH3 and many of Al's, dimerise. Formulas show which atoms are joined, and no multiple bonds.", "method": {"program": "PySCF 2.15.1, in Gaussian basis sets with density fitting. Elements beyond Kr have scalar-relativistic core potentials, and lighter ones no relativity.", "search": "The learned potential OrbMol-v2 searched each molecule's shapes, conformers and spins. It sought the path from random guesses with the bonds half made, and by drawing the free molecules together, and followed each saddle down on both sides. Isomers of one complex are taken to interconvert freely.", "structures": "The lowest few forms of each molecule and the lowest path's saddles were relaxed in ωB97X-D3(BJ), in def2-TZVP with def2-SVP on C and H. So were that path's intermediates, and the reactants' complex and the deepest one where the potential binds them by over 34 kJ/mol, in one whole spin. That functional also gave the harmonic vibrations (by finite differences), the dipoles, the Mayer bond orders and the Hirshfeld charges, whose free atoms are spherical, spin-restricted Hartree–Fock ones.", "energies": "Single points on those structures in def2-TZVPD, with no counterpoise correction. ωB97M-V is the main method, and each molecule has the spin that is lowest in it. Open shells are unrestricted, and so is a singlet saddle, pair's complex or molecule with a partly filled d shell, where ωB97X-D3(BJ) finds that lower. Those states were tested for stability only in that functional, from which the others start. The d⁰ molecules of Cr, Ru and Os were tested too, unless a doubt says otherwise, but are taken as open shells only where all four functionals prefer that by 8 kJ/mol or more, since exact exchange favours it. Other singlet molecules are restricted and untested. r²SCAN has no exact exchange, and usually puts barriers too low. Spin–orbit coupling is left out, but for the levels of free O, OH and halogen atoms, which are from separate first-order PBE0 runs in our DFT code.", "CCSD(T)": "On restricted Hartree–Fock orbitals with a frozen core, in def2-TZVPP, plus MP2's change on going to def2-QZVPP. It isn't extrapolated to a complete basis. Transition metals' outer s and p shells, and the d shells of Ga to Br and In to I, are correlated in these valence bases with no counterpoise correction, which overbinds their saddles and complexes (by up to 26 kJ/mol, or 39%, in a few tests in MP2).", "thermal_terms": "Ideal gases at 1 bar, of rigid rotors with unscaled harmonic vibrations, each in one conformer. The entropy of modes under about 100 cm⁻¹ is damped by Grimme's formula. All the methods share these terms.", "rates": "Transition-state theory from the free reactants over each saddle, with Eckart's tunnelling. That is in series with their meeting, as hard spheres 5 Å across, and with the products' parting, by detailed balance with such a meeting (or for a single product, with its falling apart at kT/h). They're forward rates, in the limit of high pressure, with any complex in a steady state. An error of 10 kJ/mol changes one eightfold at 300 °C. The shared entropies' error can be tenfold too, and isn't in the spread."}, "known_errors": ["Against measurements on small molecules, ωB97M-V missed three of our five marks. Its reaction enthalpies are off by 7 kJ/mol on average (8%) in 27 cases with no transition metal, which passed, and by 20 (24%) in 14 with one, which missed. Its 16 rates of abstraction are off threefold on average, which passed. Its 12 other rates are off twentyfold, and their changes between like cases by 106%, which missed. The worst are its only two of transition metals: Ti(NMe2)4 with NH3 is ten million times too slow, for no known reason, and Fe(CO)4 with H2, which changes spin, 20,000 times too fast. Its 20 activation energies are off by 7 kJ/mol (42%), which missed. In that order CCSD(T), which lacks that Ti case, is off by 6%, 16%, elevenfold, eightfold and 21%. Four more cases have no calculated rate. Nearly all the rates are of silanes and germanes, and none is of Mo, W, Ru, Rh or Ir, nor of an exchange between centres, a silylation, an addition to an oxo or a transfer of O.", "In 47 random cases with a rate, most of them small, a separate search from other random starts gave one over ten times higher in 1 (2%), by 300,000 times, and over ten times lower in 2.", "DFT refines only the potential's lowest saddle for a stage, unless that fails. "], "molecules": {"ScCl3": {"spin": "singlet", "reacting_bonds": ["Sc–Cl 2.27 Å, order 1.09"], "charges_e": ["Sc +0.70"], "dipole_D": 0.01, "symmetry_number": 6}, "Si(CH3)3(N(CH3)2)": {"spin": "singlet", "reacting_bonds": ["Si–N 1.74 Å, order 1.07"], "charges_e": ["Si +0.41"], "dipole_D": 0.31, "symmetry_number": 1}, "Sc(N(CH3)2)Cl2": {"spin": "singlet", "reacting_bonds": ["Sc–N 1.93 Å, order 1.08"], "charges_e": ["Sc +0.68"], "dipole_D": 3.51, "symmetry_number": 2}, "SiCl(CH3)3": {"spin": "singlet", "reacting_bonds": ["Si–Cl 2.08 Å, order 1.09"], "charges_e": ["Si +0.39"], "dipole_D": 2.32, "symmetry_number": 3}}, "reaction_enthalpy_at_298_K_kJ_mol": {"ωB97M-V": 23.7, "PW6B95-D3(BJ)": 20.5, "PBE0-D3(BJ)": 18.9, "r²SCAN-D4": 19.3, "CCSD(T)": 25.1, "range": "6.2 kJ/mol, 29% of their mean size", "signs": "agree"}, "of_which_zero_point_kJ_mol": -0.9, "reaction_entropy_at_298_K_J_mol_K": -0.3, "ωB97M-V_reaction_free_energy_at_1_bar_kJ_mol": {"100 °C": 23.8, "200 °C": 23.6, "300 °C": 23.4, "400 °C": 23.2}, "paths": [{"whole_spin": "singlet", "tries": 128, "path": "The lowest found. A lower one may exist.", "stages": [{"saddle_between": "the reactants' complex and the products' complex, by descents on the potential, whose saddle is like this one", "imaginary_mode_cm-1": "172i", "enthalpy_over_the_free_reactants_at_298_K_kJ_mol": {"ωB97M-V": 4.4, "PW6B95-D3(BJ)": 0.7, "PBE0-D3(BJ)": 1.7, "r²SCAN-D4": 4.2, "range": "3.7 kJ/mol, of values near zero", "signs": "too near zero to tell"}, "of_which_zero_point_kJ_mol": 7.4, "entropy_at_298_K_J_mol_K": -204.6, "parting": ["Sc–Cl 2.45 Å, order 0.56", "Si–N 2.40 Å, order 0.32"], "forming": ["Sc–N 2.04 Å, order 0.71", "Si–Cl 2.31 Å, order 0.64"], "charge_on_the_first_reactants_atoms_e": -0.11, "structure_Å": "Sc 0.00 0.00 0.00; Cl 0.01 1.91 1.28; Cl -0.10 -1.99 1.16; Cl -1.46 0.23 -1.96; C 1.73 1.44 -1.77; H 2.42 1.53 -2.63; H 0.81 1.99 -2.02; H 2.20 1.95 -0.91; N 1.43 0.04 -1.46; C 2.66 -0.70 -1.20; H 2.45 -1.68 -0.75; H 3.24 -0.87 -2.13; H 3.32 -0.15 -0.50; Si 0.09 -0.94 -3.20; C -1.32 -1.34 -4.40; H -1.72 -0.44 -4.89; H -2.16 -1.85 -3.90; H -0.93 -2.01 -5.18; C 0.53 -2.60 -2.47; H -0.04 -3.38 -3.00; H 0.30 -2.69 -1.40; H 1.60 -2.81 -2.60; C 1.28 -0.08 -4.36; H 2.33 -0.10 -4.03; H 1.21 -0.60 -5.33; H 0.98 0.96 -4.53"}], "lowest_complexes_found": [{"what": "the reactants' complex", "enthalpy_over_the_free_reactants_at_298_K_kJ_mol": {"ωB97M-V": -172.0, "PW6B95-D3(BJ)": -171.1, "PBE0-D3(BJ)": -169.9, "r²SCAN-D4": -166.5, "range": "5.5 kJ/mol, 3% of their mean size", "signs": "agree"}, "entropy_at_298_K_J_mol_K": -191.4, "parting": ["Sc–Cl 2.31 Å, order 0.99", "Si–N 1.82 Å, order 0.77"], "forming": ["Sc–N 2.22 Å, order 0.45", "Si–Cl 3.86 Å, order 0.00"], "charge_on_the_first_reactants_atoms_e": -0.36}]}], "rates": {"°C": [100, 200, 300, 400], "log10_rate_constant_cm3_per_molecule_and_s": {"ωB97M-V": [-17.7, -17.4, -17.2, -17.0], "PW6B95-D3(BJ)": [-17.2, -17.0, -16.9, -16.7], "PBE0-D3(BJ)": [-17.4, -17.1, -16.9, -16.8], "r²SCAN-D4": [-17.7, -17.4, -17.2, -17.0], "range": [0.5, 0.4, 0.3, 0.3]}, "ωB97M-V_log10_chance_per_collision": [-8.2, -7.9, -7.7, -7.6], "ωB97M-V_limited_at_300_°C_by": "a saddle", "ωB97M-V_tunnelling_factor_at_the_highest_saddle": [1.0, 1.0, 1.0, 1.0]}, "doubts": ["Some of these results are doubtful; see the notes after them."], "notes_on_the_results": {"doubts": ["Its highest saddle lies below the free reactants in electronic energy, where transition-state theory overstates the rate. No barrier was sought on the way into the complex before it.", "At 100 °C and 1 bar a complex's free energy in ωB97M-V is 100 kJ/mol under both the free reactants' and the products'. So once collisions have cooled it the pair can be held there, and the products may come far more slowly than this rate, which counts only free reactants."]}, "run_times": ["search over shapes, conformers and spins, with the learned potential OrbMol-v2, 4 runs (4 to 22 atoms): 12 to 74 s each on 4 vCPUs (AMD EPYC).", "ωB97X-D3(BJ) relaxations and vibrations, and single points in four functionals, in PySCF, 4 runs (4 to 22 atoms): 77 to 660 s each on 8 vCPUs (AMD EPYC, Intel Xeon).", "search for a reaction's path, with the learned potential OrbMol-v2, 2 runs (26 atoms): 756 to 1,056 s each on 16 vCPUs (AMD EPYC, Intel Xeon).", "ωB97X-D3(BJ) saddle search and vibrations, and single points in four functionals, in PySCF (26 atoms): 3,042 s on 16 vCPUs (AMD EPYC).", "ωB97X-D3(BJ) relaxation of a complex, its vibrations, and single points in four functionals, in PySCF (26 atoms): 3,029 s on 16 vCPUs (AMD EPYC).", "CCSD(T) in a triple-zeta basis, and MP2 in that and a quadruple-zeta one, in PySCF (4 atoms): 182 s on 8 vCPUs (AMD EPYC).", "CCSD(T) in a triple-zeta basis, and MP2 in that and a quadruple-zeta one, in PySCF (22 atoms): 2,165 s on 32 vCPUs (AMD EPYC).", "CCSD(T) in a triple-zeta basis, and MP2 in that and a quadruple-zeta one, in PySCF, 2 runs (12 to 14 atoms): 504 to 1,487 s each on 16 vCPUs (AMD EPYC)."]}